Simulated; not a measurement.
{"property": "cleavage with guests", "host": "Cu", "host_structure": "fcc", "plane": "(1 0 0)", "guest": "Pd on Cu sites", "coverage": "3.92 per nm², which is 1 in 4 of the plane's own cells", "series": ["The cleavage of fcc Cu on (1 0 0), with guests on Cu sites, 1 in 4 cells", "The cleavage of fcc Cu on (1 0 0), with Pd on Cu sites"], "definition": "The guests lie in an ordered sheet at the cut. The work of separation is the energy to part the crystal at a cut, per unit area, and so is the sum of the two new faces' energies. The rigid one moves the two sides apart with no atom relaxed, and the traction is its slope with the opening. The relaxed work's change for each guest is the guest's energy on the new face less that in the crystal, which is the segregation energy in Rice and Wang's theory of embrittlement. A negative one weakens the crystal. The number of guests is fixed, as in a fast fracture, and every cell is neutral. The relaxed work takes them from their lowest form in the crystal to their lowest on a face, and the rigid one parts the crystal as it has relaxed around them. The rigid values are those of one cut. The cut one layer further along, or one that leaves the guests on the other half, can be weaker. Other defects of the same atoms in the crystal, such as an interstitial guest beside a vacancy, weren't searched, and may be lower. The z axis is the plane's normal, so a slab's upper face is (1 0 0).", "method": "r²SCAN in VASP 6.6.1 (a patched build), on 32 sites that are 14.3 Å thick, in a cell of 5.05 × 5.05 Å, with about 12.5 Å of vacuum once they're apart. The learned potential PET-MAD ranked the plane's cuts, of which r²SCAN's lowest was taken, and searched the clean faces for a reconstruction in this cell. It then relaxed the guest from the faces' outermost Cu sites, and from each sort of Cu site in the crystal, in 22 relaxations. r²SCAN relaxed the lowest forms, and every value and structure here is DFT's. In the crystal the plane's lattice and the cell's lean were held, and its height relaxed on the coarser mesh, so the traction at no opening isn't quite zero. Moments were tried with the guest in the crystal and on a face. Proposed forms in which a layer peels off, or a whole dense plane of a clean face slides onto other sites, were left out, since in a metastable crystal they begin another phase. The slab's middle, with 8 of its atoms, was held as in the crystal. The rest was relaxed on 36 k-points, and the energy is on 121 k-points, with Methfessel–Paxton smearing of 0.3 eV and, where its faces differ, a dipole correction. A relaxation had that only if the slab has a gap and its two vacuum levels differ by over 1 eV. The closed cell has the same points in the plane, and its cut was opened by lengthening its third vector, with fewer points along that as it opens, which can move the curve's tail by up to 3% of the work. All values are from plane waves to 600 eV and the PAW datasets Cu_GW and Pd_sv_GW. Stresses were corrected for the basis's Pulay stress. The clean cells were run without spin. PBEsol, RPBE and r²SCAN+rVV10 repeated the key energies, and the traction at r²SCAN's peak, as single points on its structures, strained to their own lattices, but for r²SCAN+rVV10, which is on r²SCAN's. The other functionals had the starting moments of r²SCAN's magnetic states, and tried no others. Bader's charges are from critic2. Neighbours are listed out to 3.08 Å, or to 1.22 times the nearest one's distance if that is more, and gaps are those on the k-mesh. There is no spin–orbit coupling, zero-point motion or temperature.", "known_errors": "On the cases calculated so far, the main method missed its check against published measurements, most of them taken from abstracts or at second hand: against solutes' measured enthalpies of segregation to elements' surfaces, the sign was right in 63 of 69. The size was off by 85% (0.33 eV) at the median of 30, and typically 1.7 times the measured one, and the order was right in 87% of the pairs whose measurements differ by over 30%. In a few tests, a finer k-mesh, a thicker slab or single points in a second code, our DFT code, moved a guest's change in the relaxed work by about 0.01 eV, or under 1% of its cell's work. A harder search of 9 random cases moved none by over 0.01 eV. Those forms are included, but a face, or a guest on a site, may have a lower one too. The changes in the rigid work and the traction depend far more on the guest's form, and on how it lies to the cut: with N in AlN, two equally low forms give the first as 0.0 and −1.0 eV. ", "change_in_the_relaxed_work_eV_per_guest": {"r2SCAN": -0.1, "PBEsol": -0.03, "RPBE": -0.03, "r2SCAN+rVV10": -0.09}, "agreement_on_that_change": "A method is within 0.03 eV of zero, so the sign is unsure. The methods span 0.07 eV, or 112% of their mean size.", "change_in_the_relaxed_work_percent": {"r2SCAN": -1.8, "PBEsol": -0.6, "RPBE": -0.8, "r2SCAN+rVV10": -1.4}, "change_in_the_rigid_work_eV_per_guest": {"r2SCAN": -0.06, "PBEsol": 0.0, "RPBE": 0.0, "r2SCAN+rVV10": -0.04}, "change_in_the_peak_traction_percent": {"r2SCAN": 0.5, "PBEsol": 2.0, "RPBE": 2.0, "r2SCAN+rVV10": 1.1}, "agreement_on_the_traction's_change": "A method is within 1.5 percentage points of zero, so the sign is unsure. The methods span 1.5 percentage points, or 107% of their mean size.", "relaxed_work_of_separation_J_per_m2": {"with_guests": {"r2SCAN": 3.42, "PBEsol": 3.62, "RPBE": 2.47, "r2SCAN+rVV10": 4.02}, "clean": {"r2SCAN": 3.48, "PBEsol": 3.64, "RPBE": 2.49, "r2SCAN+rVV10": 4.07}}, "peak_traction_GPa": {"with_guests": {"r2SCAN": 23.7, "PBEsol": 25.4, "RPBE": 18.6, "r2SCAN+rVV10": 25.5}, "clean": {"r2SCAN": 23.5, "PBEsol": 24.9, "RPBE": 18.2, "r2SCAN+rVV10": 25.2}}, "cut": {"bonds_broken_in_the_cell": "16 Cu–Cu of 2.53 Å", "outermost_atoms": "4 Cu on both faces", "gap_between_its_atomic_planes_ang": 1.79}, "perfect_crystal_r2SCAN": {"space_group": "Fm-3m (225)", "conventional_cell_to_which_the_indices_refer": {"a_ang": 3.573}, "atoms": [{"element": "Cu", "neighbours_ang": "12 Cu at 2.527", "bader_charge_e": 0.0}]}, "guest_in_the_crystal_r2SCAN": {"distance_from_the_cut's_middle_ang": 0.93, "neighbours_ang": "4 Cu at 2.527, 8 Cu at 2.588", "bader_charge_e": -0.41, "expansion_along_the_normal_ang": 0.15, "starts_on_the_coarser_mesh": [{"start": "one of the search's", "ended": "as the one given"}], "structure": {"cell_ang": [[5.053, 0.0, 0.0], [0.0, 5.053, 0.0], [0.0, 0.0, 14.446]], "atoms_ang": ["Cu 1.278 1.278 0.950", "Cu 2.527 2.527 2.746", "Cu 3.791 3.791 4.531", "Cu 5.053 5.053 6.320", "Cu 6.316 6.316 8.109", "Cu 7.580 7.580 9.895", "Cu 8.829 8.829 11.691", "Cu 1.278 3.775 0.950", "Cu 2.527 5.053 2.742", "Cu 3.791 6.316 4.531", "Cu 5.053 7.580 6.320", "Cu 6.316 8.844 8.109", "Cu 7.580 10.107 9.899", "Cu 8.829 11.385 11.691", "Cu 10.107 12.634 13.544", "Cu 3.775 1.278 0.950", "Cu 5.053 2.527 2.742", "Cu 6.316 3.791 4.531", "Cu 7.580 5.053 6.320", "Cu 8.844 6.316 8.109", "Cu 10.107 7.580 9.899", "Cu 11.385 8.829 11.691", "Cu 12.634 10.107 13.544", "Cu 3.775 3.775 0.950", "Cu 5.053 5.053 2.731", "Cu 6.316 6.316 4.531", "Cu 7.580 7.580 6.320", "Cu 8.844 8.844 8.109", "Cu 10.107 10.107 9.910", "Cu 11.385 11.385 11.691", "Cu 12.634 12.634 13.544", "Pd 10.107 10.107 13.544"]}}, "guest_on_a_face_r2SCAN": {"face": "upper", "height_over_the_host's_outermost_atom_ang": 0.13, "neighbours_ang": "4 Cu at 2.530, 4 Cu at 2.607", "bader_charge_e": -0.36, "work_function_eV": {"upper_face": 4.72, "lower_face": 4.56}, "starts_on_the_coarser_mesh": [{"start": "one of the search's", "ended": "as the one given"}], "structure": {"cell_ang": [[5.053, 0.0, 0.0], [0.0, 5.053, 0.0], [0.0, 0.0, 25.0]], "atoms_ang": ["Cu 1.264 1.265 6.288", "Cu 2.527 2.527 8.023", "Cu 3.790 3.790 9.819", "Cu 5.053 5.054 11.610", "Cu 6.317 6.317 13.397", "Cu 7.580 7.580 15.199", "Cu 8.841 8.842 16.991", "Cu 1.264 3.789 6.288", "Cu 2.527 5.054 8.021", "Cu 3.790 6.317 9.819", "Cu 5.053 7.580 11.610", "Cu 6.317 8.844 13.397", "Cu 7.580 10.107 15.186", "Cu 8.841 11.373 16.991", "Cu 10.107 12.634 18.754", "Cu 3.789 1.265 6.288", "Cu 5.053 2.527 8.021", "Cu 6.317 3.790 9.819", "Cu 7.580 5.054 11.610", "Cu 8.843 6.317 13.397", "Cu 10.107 7.580 15.186", "Cu 11.372 8.842 16.991", "Cu 12.634 10.107 18.754", "Cu 3.789 3.789 6.288", "Cu 5.053 5.054 8.024", "Cu 6.317 6.317 9.819", "Cu 7.580 7.580 11.610", "Cu 8.843 8.844 13.397", "Cu 10.107 10.107 15.188", "Cu 11.372 11.373 16.991", "Cu 12.634 12.634 18.739", "Pd 10.107 10.107 18.886"]}}, "clean_slab_r2SCAN": {"work_function_eV": 4.56, "largest_move_from_the_crystal's_sites_ang": 0.03}, "rigid_opening_with_guests_r2SCAN": {"columns": ["opening_ang", "energy_J_per_m2", "traction_GPa"], "rows": ["0 | 0.0 | 0.66", "0.25 | 0.268 | 18.3", "0.45 | 0.692 | 23.1", "0.55 | 0.927 | 23.7", "0.65 | 1.162 | 23.3", "0.9 | 1.713 | 20.3", "1.4 | 2.524 | 12.3", "2.2 | 3.153 | 4.63", "apart | 3.475 | –"]}, "rigid_opening_clean_r2SCAN": {"columns": ["opening_ang", "energy_J_per_m2", "traction_GPa"], "rows": ["0 | 0.0 | 0.1", "0.25 | 0.249 | 17.7", "0.45 | 0.664 | 22.7", "0.58 | 0.967 | 23.5", "0.65 | 1.13 | 23.3", "0.9 | 1.684 | 20.7", "1.4 | 2.515 | 12.8", "2.2 | 3.167 | 4.8", "apart | 3.513 | –"]}, "run_times": ["r²SCAN relaxation of the crystal, in VASP (1 atoms): 227 s on 16 vCPUs (AMD EPYC).", "a search of cuts and their faces on the learned potential PET-MAD (8 atoms): 60 s on 16 vCPUs (AMD EPYC).", "r²SCAN relaxation of a slab, in VASP (8 atoms): 139 s on 16 vCPUs (AMD EPYC).", "r²SCAN relaxation of a slab, from a shake, in VASP (8 atoms): 301 s on 16 vCPUs (AMD EPYC).", "a search of faces in a wider cell on the learned potential PET-MAD (32 atoms): 388 s on 16 vCPUs (AMD EPYC).", "r²SCAN relaxation of a slab, in VASP, 2 runs (32 atoms): 767 to 986 s each on 32 vCPUs (AMD EPYC, Intel Xeon).", "r²SCAN relaxation of a slab, from a shake, in VASP (32 atoms): 2,096 s on 32 vCPUs (AMD EPYC).", "a search of a guest's sites on the learned potential PET-MAD (32 atoms): 74 s on 16 vCPUs (Intel Xeon).", "r²SCAN single point of the closed cell, in VASP, 3 runs (32 atoms): 682 to 764 s each on 32 vCPUs (AMD EPYC).", "r²SCAN single point of a slab, in VASP, 4 runs (32 atoms): 613 to 3,138 s each on 32 vCPUs (AMD EPYC).", "r²SCAN single point of a partly opened cut, in VASP, 14 runs (32 atoms): 429 to 800 s each on 32 vCPUs (AMD EPYC, Intel Xeon).", "PBEsol relaxation of the crystal, in VASP (1 atoms): 38 s on 16 vCPUs (AMD EPYC).", "PBEsol single point of the closed cell, in VASP, 2 runs (32 atoms): 482 to 586 s each on 32 vCPUs (AMD EPYC).", "PBEsol single point of a slab, in VASP, 4 runs (32 atoms): 492 to 759 s each on 32 vCPUs (AMD EPYC).", "PBEsol single point of a partly opened cut, in VASP, 2 runs (32 atoms): 337 to 432 s each on 32 vCPUs (AMD EPYC, Intel Xeon).", "RPBE relaxation of the crystal, in VASP (1 atoms): 43 s on 16 vCPUs (AMD EPYC).", "RPBE single point of the closed cell, in VASP, 2 runs (32 atoms): 410 to 573 s each on 32 vCPUs (AMD EPYC, Intel Xeon).", "RPBE single point of a slab, in VASP, 4 runs (32 atoms): 559 to 746 s each on 32 vCPUs (AMD EPYC, Intel Xeon).", "RPBE single point of a partly opened cut, in VASP, 2 runs (32 atoms): 307 to 600 s each on 32 vCPUs (AMD EPYC, Intel Xeon).", "r²SCAN+rVV10 single point of the closed cell, in VASP, 2 runs (32 atoms): 730 to 829 s each on 32 vCPUs (AMD EPYC).", "r²SCAN+rVV10 single point of a slab, in VASP, 4 runs (32 atoms): 781 to 994 s each on 32 vCPUs (AMD EPYC, Intel Xeon).", "r²SCAN+rVV10 single point of a partly opened cut, in VASP, 2 runs (32 atoms): 580 to 972 s each on 32 vCPUs (AMD EPYC).", "r²SCAN trial of moments, in VASP, 2 runs (32 atoms): 678 to 808 s each on 32 vCPUs (AMD EPYC).", "r²SCAN relaxation of the crystal with its guest, in VASP (32 atoms): 563 s on 32 vCPUs (AMD EPYC)."]}